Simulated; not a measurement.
{"material": "amorphous Si₆₂La₃₀Ta₈ oxide", "family": "silicate, aluminate and oxynitride glasses", "design": {"Al": 0, "Mg": 0, "Sr": 0, "La": 30, "Y": 0, "Sc": 0, "Ta": 8, "Ti": 0, "nitrogen": 0}, "nominal_atomic_percent": {"Si": 21.45, "La": 10.38, "Ta": 2.77, "O": 65.4}, "method": "One small cell of this glass, which a learned potential quenched from the melt. r²SCAN in the DFT code relaxed the atoms without spin, in a cell whose volume the potential had set, and HSE06 was run on the result. A gap lies between a cell's highest filled and lowest empty levels at Γ, so tail and defect states count. The formation energy is from the elements' crystals and O₂ and N₂ molecules, with no correction. The quench is many orders of magnitude faster than any real melt's, and the glass has no hydrogen or pores, so a deposited film may be denser or lighter. This composition may crystallise or unmix when it is really melted.", "check_against_measurements": "None of these values has been checked against measurements.", "atoms_in_the_cell": {"La": 8, "O": 51, "Si": 17, "Ta": 2}, "shows_crystalline_order": false, "formation_energy_ev_per_atom": -3.182, "r2scan_gap_ev": 4.497, "hse06_gap_ev": 5.962, "relaxation": {"converged": true, "steps": 11, "energy_change_ev": -0.133, "largest_force_left_ev_per_angstrom": 0.031}, "structure_from_the_learned_potential": {"cubic_cell_side_angstrom": 10.521, "positions_angstrom": {"La": [[3.755, 7.006, 5.443], [1.984, 0.394, 2.034], [7.875, 4.293, 3.271], [4.141, 3.484, 1.63], [1.353, 6.435, 2.444], [8.613, 1.688, 6.581], [5.054, 10.492, 10.259], [7.379, 8.385, 4.628]], "O": [[6.383, 7.821, 2.717], [7.148, 10.463, 6.538], [8.165, 3.816, 0.529], [8.116, 1.705, 9.528], [8.617, 2.068, 4.198], [9.611, 10.429, 8.698], [4.636, 3.079, 7.355], [5.347, 8.71, 5.92], [2.124, 8.595, 5.568], [4.929, 7.106, 0.569], [0.29, 0.9, 0.324], [2.896, 9.429, 0.338], [1.619, 9.415, 8.552], [2.47, 2.197, 0.265], [9.87, 7.982, 5.679], [6.848, 0.228, 3.503], [7.75, 3.867, 6.064], [8.149, 6.451, 6.945], [9.166, 10.015, 4.262], [5.755, 2.401, 0.115], [1.14, 1.548, 8.48], [2.872, 5.513, 0.784], [4.386, 0.757, 2.466], [9.16, 8.636, 0.068], [0.954, 7.641, 10.507], [6.795, 3.846, 8.76], [9.821, 5.382, 4.208], [5.699, 5.433, 7.013], [0.131, 3.479, 9.976], [10.257, 4.841, 1.742], [1.885, 5.618, 4.665], [6.847, 5.981, 4.757], [2.762, 1.989, 5.924], [2.446, 2.727, 3.279], [0.156, 5.565, 6.684], [6.079, 2.706, 2.918], [0.254, 0.082, 6.496], [4.462, 4.995, 9.314], [4.578, 0.486, 7.264], [5.765, 9.219, 8.556], [1.165, 0.751, 4.25], [3.133, 7.295, 9.201], [0.639, 3.284, 5.283], [5.161, 1.59, 5.03], [8.993, 0.693, 1.901], [9.441, 5.926, 10.071], [7.083, 10.212, 0.397], [5.741, 5.233, 2.176], [0.973, 8.8, 3.104], [3.899, 6.952, 3.123], [10.076, 7.614, 8.268]], "Si": [[1.766, 2.244, 4.661], [9.728, 6.878, 6.883], [7.17, 5.351, 6.211], [1.037, 2.108, 10.021], [5.744, 9.812, 7.079], [0.574, 0.052, 8.082], [2.167, 8.493, 9.762], [7.174, 2.91, 10.059], [9.952, 7.45, 9.865], [4.284, 1.81, 6.373], [5.359, 4.301, 8.15], [0.486, 4.939, 5.185], [3.855, 6.227, 10.228], [5.571, 1.284, 3.463], [9.685, 4.493, 0.299], [5.268, 6.796, 2.186], [8.455, 0.69, 3.402]], "Ta": [[8.842, 0.052, 0.03], [0.59, 9.377, 4.9]]}}, "structure_relaxed_by_dft": {"cubic_cell_side_angstrom": 10.521, "positions_angstrom": {"La": [[3.797, 7.004, 5.399], [1.971, 0.387, 2.043], [7.855, 4.304, 3.261], [4.175, 3.45, 1.605], [1.365, 6.423, 2.444], [8.618, 1.687, 6.56], [5.004, 10.493, 10.256], [7.384, 8.39, 4.636]], "O": [[6.398, 7.805, 2.719], [7.105, 0.007, 6.589], [8.182, 3.788, 0.533], [8.153, 1.684, 9.53], [8.611, 2.083, 4.166], [9.604, 10.371, 8.732], [4.719, 3.089, 7.339], [5.355, 8.723, 5.924], [2.153, 8.639, 5.591], [4.918, 7.112, 0.574], [0.293, 0.885, 0.338], [2.875, 9.367, 0.362], [1.626, 9.403, 8.569], [2.501, 2.155, 0.257], [9.937, 7.992, 5.659], [6.832, 0.22, 3.509], [7.745, 3.908, 6.028], [8.151, 6.51, 6.818], [9.161, 10.042, 4.293], [5.782, 2.375, 0.095], [1.134, 1.528, 8.505], [2.887, 5.489, 0.782], [4.398, 0.769, 2.439], [9.153, 8.596, 0.102], [0.935, 7.589, 10.476], [6.841, 3.832, 8.766], [9.803, 5.449, 4.226], [5.729, 5.461, 7.061], [0.16, 3.463, 10.02], [10.229, 4.848, 1.757], [1.886, 5.615, 4.662], [6.705, 5.988, 4.751], [2.774, 2.117, 5.931], [2.44, 2.746, 3.271], [0.164, 5.578, 6.687], [6.082, 2.711, 2.923], [0.245, 0.091, 6.536], [4.5, 4.978, 9.335], [4.527, 0.505, 7.257], [5.709, 9.23, 8.557], [1.205, 0.77, 4.292], [3.133, 7.266, 9.196], [0.617, 3.316, 5.244], [5.133, 1.585, 5.008], [8.972, 0.646, 1.901], [9.438, 5.889, 10.043], [7.071, 10.193, 0.397], [5.747, 5.222, 2.149], [0.97, 8.833, 3.132], [3.901, 6.933, 3.107], [10.03, 7.615, 8.252]], "Si": [[1.772, 2.288, 4.662], [9.737, 6.89, 6.847], [7.142, 5.382, 6.18], [1.054, 2.084, 10.046], [5.705, 9.837, 7.087], [0.562, 0.034, 8.119], [2.157, 8.455, 9.769], [7.202, 2.883, 10.057], [9.929, 7.42, 9.848], [4.29, 1.839, 6.364], [5.409, 4.302, 8.167], [0.471, 4.967, 5.18], [3.863, 6.217, 10.232], [5.567, 1.285, 3.452], [9.692, 4.477, 0.311], [5.285, 6.783, 2.176], [8.436, 0.677, 3.407]], "Ta": [[8.814, 0.019, 0.041], [0.627, 9.406, 4.924]]}}, "run_times": ["a learned potential's quench at 7 K/ps in LAMMPS, 4 melts to a run, 4 runs (396 to 404 atoms): 4,295 to 4,562 s each on 4 vCPUs (AMD EPYC, Intel Xeon).", "a learned potential's quench of 6 small cells in LAMMPS (78 atoms): 255 s on 4 vCPUs (AMD EPYC).", "r²SCAN relaxation, 6 runs (78 to 81 atoms): 31 to 91 s each on 16 vCPUs (AMD EPYC, Intel Xeon).", "r²SCAN single point, 6 runs (78 to 81 atoms): 6 to 22 s each on 16 vCPUs (AMD EPYC, Intel Xeon).", "HSE06 single point, 6 runs (78 to 81 atoms): 14 to 34 s each on 16 vCPUs (AMD EPYC, Intel Xeon)."]}